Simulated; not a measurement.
{"series": "O replaced by S (6 for each (1×1) cell), on bare (111) faces of the class: oxide", "what_changes": "the material, and with it the slab's cell and thickness", "about": "These values are gathered from the members' own records, and the series may have further members that aren't given here. A pair of members is compared in the methods that have both. The methods disagree on it if two put it in opposite orders, each by more than any stated margin, and it's otherwise too close to tell if one is within that margin. Signs are counted likewise. A percentage is null where the mean size is within the margin. Agreement between methods doesn't show that they're right.", "quantities": [{"quantity": "the mean energy of O(surface) + H₂S(g) → S(surface) + H₂O(g), in eV", "methods_and_checks": ["r²SCAN+rVV10, on the lowest structures that a search on learned potentials and DFT's relaxations found. A mean or a change counts from the starting surface. RPBE, rev-vdW-DF2 and HSE06 are single points on the r²SCAN+rVV10 structures and lattice, and of those only rev-vdW-DF2 has dispersion. The cell keeps the untreated lattice, so a modified layer can be strained. Energies have no zero-point, thermal or spin–orbit terms, and none is a barrier. These values haven't been checked against measurements."], "members": [{"member": "bare bixbyite In₂O₃(111), at 3.4 per nm²", "note": "The added atoms lie on the surface, and break none of its back bonds.", "r²SCAN+rVV10": -1.19, "RPBE": -1.01, "rev-vdW-DF2": -1.13, "HSE06": -1.3}, {"member": "bare bixbyite Y₂O₃(111), at 3.1 per nm²", "note": "The added atoms lie on the surface, and break none of its back bonds.", "r²SCAN+rVV10": -0.07, "RPBE": 0.08, "rev-vdW-DF2": 0.04, "HSE06": -0.15}], "agreement": {"margin": 0.03, "all methods": {"on_each_member's_sign": {"agree": 1, "disagree": 1}, "on_each_pair's_order": {"agree": 1, "disagree": 0}}, "RPBE against r²SCAN+rVV10": {"on_each_member's_sign": {"agree": 1, "disagree": 1}, "on_each_pair's_order": {"agree": 1, "disagree": 0}, "mean_difference": 0.165, "mean_absolute_difference_as_percent_of_the_mean_size": 26.2, "mean_absolute_difference_in_changes_between_members_as_percent_of_their_mean_size": 2.7}, "rev-vdW-DF2 against r²SCAN+rVV10": {"on_each_member's_sign": {"agree": 1, "disagree": 1}, "on_each_pair's_order": {"agree": 1, "disagree": 0}, "mean_difference": 0.085, "mean_absolute_difference_as_percent_of_the_mean_size": 13.5, "mean_absolute_difference_in_changes_between_members_as_percent_of_their_mean_size": 4.5}, "HSE06 against r²SCAN+rVV10": {"on_each_member's_sign": {"agree": 2, "disagree": 0}, "on_each_pair's_order": {"agree": 1, "disagree": 0}, "mean_difference": -0.095, "mean_absolute_difference_as_percent_of_the_mean_size": 15.1, "mean_absolute_difference_in_changes_between_members_as_percent_of_their_mean_size": 2.7}}}, {"quantity": "the rise of the vacuum level over the slab's inside, in eV", "methods_and_checks": ["r²SCAN+rVV10, on the lowest structures that a search on learned potentials and DFT's relaxations found. A mean or a change counts from the starting surface. RPBE, rev-vdW-DF2 and HSE06 are single points on the r²SCAN+rVV10 structures and lattice, and of those only rev-vdW-DF2 has dispersion. The cell keeps the untreated lattice, so a modified layer can be strained. Energies have no zero-point, thermal or spin–orbit terms, and none is a barrier. These values haven't been checked against measurements."], "members": [{"member": "bare bixbyite In₂O₃(111), at 3.4 per nm²", "r²SCAN+rVV10": 0.63, "RPBE": 0.6, "rev-vdW-DF2": 0.48, "HSE06": 0.67}, {"member": "bare bixbyite Y₂O₃(111), at 3.1 per nm²", "r²SCAN+rVV10": 1.84, "RPBE": 1.78, "rev-vdW-DF2": 1.7, "HSE06": 1.89}], "agreement": {"margin": 0.03, "all methods": {"on_each_member's_sign": {"agree": 2, "disagree": 0}, "on_each_pair's_order": {"agree": 1, "disagree": 0}}, "RPBE against r²SCAN+rVV10": {"on_each_member's_sign": {"agree": 2, "disagree": 0}, "on_each_pair's_order": {"agree": 1, "disagree": 0}, "mean_difference": -0.045, "mean_absolute_difference_as_percent_of_the_mean_size": 3.6, "mean_absolute_difference_in_changes_between_members_as_percent_of_their_mean_size": 2.5}, "rev-vdW-DF2 against r²SCAN+rVV10": {"on_each_member's_sign": {"agree": 2, "disagree": 0}, "on_each_pair's_order": {"agree": 1, "disagree": 0}, "mean_difference": -0.145, "mean_absolute_difference_as_percent_of_the_mean_size": 11.7, "mean_absolute_difference_in_changes_between_members_as_percent_of_their_mean_size": 0.8}, "HSE06 against r²SCAN+rVV10": {"on_each_member's_sign": {"agree": 2, "disagree": 0}, "on_each_pair's_order": {"agree": 1, "disagree": 0}, "mean_difference": 0.045, "mean_absolute_difference_as_percent_of_the_mean_size": 3.6, "mean_absolute_difference_in_changes_between_members_as_percent_of_their_mean_size": 0.8}}}]}